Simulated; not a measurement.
{"step": "CH3NCH* → CH3N* + CH*", "face": "tetragonal MoSi₂(110)", "method": "r²SCAN+rVV10 single points in two plane-wave PAW programs, our DFT code and VASP 6.6.1 (at 600 eV, mostly on its GW or hard potentials, with real-space projectors and from a rough start in RPBE), on a saddle and the minima on its two sides, as rev-vdW-DF2 made them from a learned potential's path. They share the slab of 84 atoms, the k-mesh and the smearing. Both values are without spin, so that they can be compared. rev-vdW-DF2 found no moment at the saddle, though r²SCAN may have a lower, magnetic state. The minima needn't be the lowest states of the reactants and products, and a star marks what is adsorbed. This tests the programs, and says nothing of the functional's own error.", "bonded": {"before": "C to 1 Mo and 1 Si; N to 1 Mo and 1 Si", "top": "C to 1 Mo and 2 Si; N to 1 Mo and 1 Si", "after": "C to 2 Mo and 2 Si; N to 1 Mo and 2 Si"}, "top_above_the_minimum_before_it_eV": {"our DFT code": 1.291, "VASP": 1.291, "difference": "0.000 eV, 0.0% of their mean size"}, "top_above_the_minimum_after_it_eV": {"our DFT code": 2.12, "VASP": 2.116, "difference": "0.004 eV, 0.2% of their mean size"}, "run_times": ["r²SCAN+rVV10 single point on a slab in our DFT code, with a search for lower electronic states, 3 runs (91 atoms): 111 to 416 s each on 16 vCPUs (AMD EPYC, Intel Xeon)."]}